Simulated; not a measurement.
{"formula": "MgIr3In2", "space_group": "P4/mmm", "property": "plasma frequency and Fermi velocity", "method": {"name": "r²SCAN", "program": "The DFT code and BoltzTraP2 26.3.1", "known_error": "In our tests on 28 metals, its plasma frequencies missed the measured ones by 13% in the median and were mostly too high, most of all in the magnets Fe and FeSn, at 1.7 and 2.6 times the measured."}, "notes": ["BoltzTraP2 interpolated the bands from 484 irreducible k-points. The sums over the Fermi surface are at 300 K, without spin–orbit coupling. The plasma frequency is Drude's, unscreened. All electrons are taken to have one mean free path λ, which isn't calculated. Correlations that make electrons heavier are left out."], "structure": {"cell": {"a": 3.188, "c": 9.474}, "sites": [["Mg", "1a", 0, 0, 0], ["Ir", "1d", 0.5, 0.5, 0.5], ["Ir", "2h", 0.5, 0.5, 0.1599], ["In", "2g", 0, 0, 0.3258]], "relaxed_in": "r²SCAN", "starting_structure": "a guess, made by putting other elements into a known structure and scaling its cell"}, "values": {"plasma_frequency_eV": 5.41, "rms_fermi_velocity_1e5_m_per_s": 9.33, "resistivity_times_mean_free_path_1e-16_ohm_m2": 16.4, "lowest_plasma_frequency_eV": 4.93, "highest_plasma_frequency_eV": 5.63, "resistivity_times_mean_free_path_along_best_axis_1e-16_ohm_m2": 14.9, "resistivity_times_mean_free_path_along_worst_axis_1e-16_ohm_m2": 20.4}, "ground_state": {"method": "r²SCAN", "program": "dft", "energy_above_hull_meV_per_atom": 49, "magnetic_order": "none"}, "notes_on_the_results": {"notes": ["The plasma frequency is 5.63 eV in the ab plane and 4.93 along c, with a root mean square of 5.41. On their own k-mesh, these sums have 0.21 states per eV and atom at the Fermi level.", "The resistivity times λ is 14.9 × 10⁻¹⁶ Ω m² in the ab plane and 20.4 along c, with a harmonic mean of 16.4."]}, "run_times": {"this_property": ["r²SCAN single point with band energies, 4 runs (6 atoms, 432 k-points): from 9 s (bands at 84 k-points) to 20 s (bands at 320 k-points) on 4 vCPUs (AMD EPYC), summing to 54 s.", "r²SCAN single point with band energies (6 atoms, 432 k-points, bands at 484 k-points): 8 s on 16 vCPUs (AMD EPYC).", "BoltzTraP2, band interpolation and Boltzmann transport, 3 runs (6 atoms, 8 bands): from 12 s (84 irreducible k-points) to 15 s (484 irreducible k-points) on 4 vCPUs (AMD EPYC), summing to 42 s.", "Together these used 8.5 vCPU-minutes."]}}